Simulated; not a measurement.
{"formula": "Y5AlGe2", "space_group": "I4/mcm", "property": "plasma frequency and Fermi velocity", "method": {"name": "r²SCAN", "program": "The DFT code and BoltzTraP2 26.3.1", "known_error": "In our tests on 28 metals, its plasma frequencies missed the measured ones by 13% in the median and were mostly too high, most of all in the magnets Fe and FeSn, at 1.7 and 2.6 times the measured."}, "notes": ["BoltzTraP2 interpolated the bands from 851 irreducible k-points. The sums over the Fermi surface are at 300 K, without spin–orbit coupling. The plasma frequency is Drude's, unscreened. All electrons are taken to have one mean free path λ, which isn't calculated. Correlations that make electrons heavier are left out.", "These are the figures of the magnetic order that is given, and can change much with that order."], "values": {"plasma_frequency_eV": 1.72, "rms_fermi_velocity_1e5_m_per_s": 2.56, "resistivity_times_mean_free_path_1e-16_ohm_m2": 46.9, "lowest_plasma_frequency_eV": 1.42, "highest_plasma_frequency_eV": 1.85, "resistivity_times_mean_free_path_along_best_axis_1e-16_ohm_m2": 42.1, "resistivity_times_mean_free_path_along_worst_axis_1e-16_ohm_m2": 60.8}, "structure": {"cell": {"a": 7.802, "c": 13.737}, "sites": [["Y", "4c", 0, 0, 0], ["Y", "16l", 0.1613, 0.6613, 0.1414], ["Al", "4a", 0, 0, 0.25], ["Ge", "8h", 0.3567, 0.8567, 0]], "relaxed_in": "r²SCAN", "starting_structure": "a guess, made by putting other elements into a known structure and scaling its cell"}, "ground_state": {"method": "r²SCAN", "program": "dft", "energy_above_hull_meV_per_atom": 36, "magnetic_order": "antiferromagnetic"}, "notes_on_the_results": {"notes": ["The plasma frequency is 1.85 eV in the ab plane and 1.42 along c, with a root mean square of 1.72. On their own k-mesh, these sums have 0.45 states per eV and atom at the Fermi level.", "The resistivity times λ is 42.1 × 10⁻¹⁶ Ω m² in the ab plane and 60.8 along c, with a harmonic mean of 46.9.", "The remaining notes are on the crystal's structure and ground state.", "Each spin is spread over several atoms or lies between them. The spin density's absolute value adds up to 0.83 μB per formula unit, and the moments within atomic spheres, without their signs, to 0.18. The state that counts as parallel spins has a net moment of 0.66 μB per formula unit. DFT often gives a metal weak moments that the real one lacks, so this one's may not be real."]}, "run_times": {"this_property": ["r²SCAN single point with band energies, 3 runs (16 atoms, 245 k-points, spin-polarised): from 4.2 min (bands at 66 k-points) to 14 min (bands at 148 k-points) on 4 vCPUs (Intel Xeon), summing to 23 min.", "r²SCAN single point with band energies, 7 runs (16 atoms, 245 k-points, spin-polarised): from 1.8 min (bands at 320 k-points) to 8.5 min (bands at 426 k-points) on 16 vCPUs (Intel Xeon), summing to 34 min.", "BoltzTraP2, band interpolation and Boltzmann transport, 5 runs (16 atoms, 18 bands): from 3 s (66 irreducible k-points) to 15 s (851 irreducible k-points) on 4 vCPUs (AMD EPYC), summing to 34 s.", "Together these used 11 vCPU-hours."]}}